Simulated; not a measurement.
{"material": "Amm2 BaTiO₃(010) on Pnma CaTiO₃(001)", "family": "junctions of semiconductors and insulators", "design": {"substrate": "CaTiO3", "film": "BaTiO3 Amm2", "fit": 1}, "method": "One abrupt interface between two stoichiometric slabs in vacuum, at 0 K, with the film strained to the substrate. Indices are on the axes of each space group's standard setting. Each crystal was relaxed beforehand in r²SCAN+rVV10 in VASP. The learned potential PET-MAD ranked its faces and endings, and with D3 chose the arrangement, and but for magnetic metals and some other magnets set the film's thinning and inner displacements and each slab's far face, which DFT holds as they are. r²SCAN+rVV10 in our DFT code (PAW, 480 eV, dipole correction) relaxed up to 6 Å on each side of the interface, and the same atoms of each slab alone, for up to three pairs of endings. The values are those of the pair with the highest work of separation less the cost of its two cuts, which is the potential's less what the bare slabs gain in DFT. Band edges are those of the unstrained bulk crystals in HSE06, plus any spin–orbit shift from r²SCAN in VASP, lined up by the atoms' potentials in each slab's middle, and followed to the interface along any field there.", "check_against_measurements": {"summary": "The valence offsets were compared with published measurements on 103 pairs, whatever face was measured, and the conduction offsets on 40, many of them derived from measured gaps. They were 0.91 and 0.93 eV off (root mean square). Half of the valence offsets were within 0.38 eV, but 19 missed by over 1 eV, and the worst by 3.9 eV. Sorted afterwards, those with a face that is said to be made neutral by a partly filled plane, or with a warning of a field, did no better than predicting no change, and those with a gap of over 6 eV were about 1.2 eV off. The work and the dipole are unchecked. About a fifth of the library was added after this comparison: most of its magnets, ordered alloys and semimetals, every crystal of over 24 atoms, and those with Pr, Nd or a noble gas.", "properties": {"valence offset": {"bar": "missed, with a mean error in a change of 0.92 eV, against a bar of 0.35 and 1.76 for predicting no change", "least_change_taken_as_resolved": "0.95 eV"}, "conduction offset": {"bar": "missed, with a mean error in a change of 0.70 eV, against a bar of 0.35 and 1.42 for predicting no change", "least_change_taken_as_resolved": "0.95 eV"}}}, "known_limit": "An outer plane is only partly filled on BaTiO₃(010) (which keeps O of a plane of O₂). Such a face's bare levels may be far from a real surface's, and so may the line-up where the crystals hardly bond. The comparison with measurements didn't count these among its partly filled polar planes.", "warnings": ["Nothing tests whether the two crystals would react, or whether this interface could be grown. Other faces, endings or oxygen contents can give very different values."], "caution": "Some of these results are doubtful; see the notes after them.", "substrate": {"formula": "CaTiO3", "space_group": "Pnma", "lattice_lengths_A": [5.444, 7.62, 5.363], "face": "(001)", "cells_in_the_ending": 1, "outer_planes_before_relaxing": "O₂, O at 0.7 Å, Ca₂Ti₂ at 1.1 Å, O at 1.5 Å", "hse06_gap_eV": 3.93, "r2scan_rvv10_gap_without_spin_orbit_coupling_eV": 2.82, "spin_orbit_coupling_included": false, "bare_ionisation_energy_eV": 7.32, "bare_electron_affinity_eV": 3.4}, "film": {"formula": "BaTiO3", "space_group": "Amm2", "lattice_lengths_A": [3.972, 5.668, 5.683], "face": "(010)", "cells_in_the_ending": 1, "outer_planes_before_relaxing": "O, BaTiO at 1.4 Å, O₂ at 2.8 Å", "note": "The lattice lengths are the unstrained crystal's, and the bare levels the strained film's.", "hse06_gap_eV": 3.52, "r2scan_rvv10_gap_without_spin_orbit_coupling_eV": 2.44, "spin_orbit_coupling_included": true, "bare_ionisation_energy_eV": 7.23, "bare_electron_affinity_eV": 3.72}, "fit": "2 cells of BaTiO₃(010) on 1 of CaTiO₃(001), with [001] along [100], in 41.5 Å² and 140 atoms; the film is strained by −4.1% and −4.2% in the plane and +2.3% along its normal", "values": {"valence_offset_eV": 0.16, "conduction_offset_eV": -0.25, "work_of_separation_J_per_m2": 2.71, "shortest_distance_across_A": 2.03, "interface_dipole_eV": 0.07, "alignment": "straddling (type I), with the lower conduction edge in BaTiO₃ and the higher valence edge in BaTiO₃"}, "standard_errors": {}, "definitions": {"valence_offset_eV": "The film's valence edge less the substrate's.", "conduction_offset_eV": "The film's conduction edge less the substrate's.", "work_of_separation_J_per_m2": "The energy to part the interface into two relaxed slabs, with the film still strained.", "shortest_distance_across_A": "The shortest distance between an atom of the substrate and one of the film.", "interface_dipole_eV": "How far joining raises the film's levels against the substrate's, from where a common vacuum level puts them."}, "search": ["the learned potential PET-MAD, with D3's dispersion, relaxed 32 placings, and has a work of separation of 2.83 J/m² for this one", "CaTiO₃ ends, before relaxing and in one cell of its face, in O₂, O at 0.7 Å, Ca₂Ti₂ at 1.1 Å, O at 1.5 Å", "BaTiO₃ ends, before relaxing and in one cell of its face, in O, BaTiO at 1.4 Å, O₂ at 2.8 Å"], "other_endings": [], "bonding": "shortest distance across 2.03 Å (O–Ti, the film's atom first); contacts within 1.17 times their covalent radii and 0.7 Å of both atoms' shortest: O–Ti 4.8 per nm² at 2.03 Å, Ti–O 4.8 per nm² at 2.06 Å, O–Ca 9.6 per nm² at 2.49–2.79 Å, Ba–O 4.8 per nm² at 2.64–3.16 Å", "structure": {"cell_A": [[5.444, 0.0, 0.0], [0.0, 7.62, 0.0], [0.0, 0.0, 51.84]], "symbols": "O O O Ca Ti Ti Ca O O O O O O Ca Ti Ti Ca O O O O O O Ca Ti Ti Ca O O O O O O Ca Ti Ti Ca O O O O O O Ca Ti Ti Ca O O O O O O Ca Ti Ti Ca O O O O O O Ca Ti Ti Ca O O O O Ba Ti O O O Ba Ti O O O Ba Ti O O O Ba Ti O O O Ba Ti O O O Ba Ti O O O Ba Ti O O O Ba Ti O O O Ba Ti O O O Ba Ti O O O Ba Ti O O O Ba Ti O O O Ba Ti O O O Ba Ti O O", "substrate_atoms": 70, "positions_from_the_learned_potential_A": [[1.77, 3.75, 6.72], [1.77, 0.07, 6.72], [5.26, 5.72, 7.19], [2.92, 1.91, 7.63], [0.28, 7.57, 7.64], [0.28, 3.86, 7.65], [2.89, 5.72, 7.42], [5.28, 1.91, 7.66], [3.81, 4.02, 8.73], [3.81, 7.42, 8.73], [1.05, 4.06, 9.27], [1.05, 7.37, 9.27], [2.57, 1.9, 9.9], [5.23, 5.72, 10.3], [2.79, 0.01, 10.28], [2.79, 3.81, 10.28], [0.24, 1.91, 10.35], [2.84, 5.72, 10.69], [4.3, 3.5, 11.43], [4.3, 0.31, 11.43], [1.58, 3.51, 11.87], [1.58, 0.3, 11.87], [0.1, 5.72, 12.58], [2.95, 1.9, 12.94], [0.0, 0.0, 12.99], [0.0, 3.81, 12.99], [2.5, 5.72, 13.03], [5.34, 1.9, 13.4], [3.86, 4.11, 14.11], [3.86, 7.32, 14.11], [1.14, 4.11, 14.55], [1.14, 7.32, 14.55], [2.62, 1.9, 15.26], [5.22, 5.72, 15.62], [2.72, 0.0, 15.67], [2.72, 3.81, 15.67], [0.22, 1.9, 15.71], [2.82, 5.72, 16.08], [4.3, 3.51, 16.79], [4.3, 0.3, 16.79], [1.58, 3.51, 17.23], [1.58, 0.3, 17.23], [0.1, 5.72, 17.94], [2.95, 1.9, 18.31], [0.0, 0.0, 18.35], [0.0, 3.81, 18.35], [2.5, 5.72, 18.39], [5.34, 1.9, 18.76], [3.87, 4.12, 19.45], [3.87, 7.31, 19.45], [1.15, 4.12, 19.9], [1.15, 7.31, 19.9], [2.66, 1.9, 20.61], [5.22, 5.72, 20.99], [2.7, 7.61, 21.02], [2.7, 3.81, 21.02], [0.22, 1.91, 21.08], [2.82, 5.71, 21.44], [4.35, 3.6, 22.1], [4.35, 0.21, 22.1], [1.62, 3.51, 22.55], [1.62, 0.3, 22.55], [0.15, 5.71, 23.38], [2.77, 1.91, 23.85], [5.41, 0.02, 23.64], [5.41, 3.8, 23.64], [2.57, 5.72, 23.8], [5.37, 1.9, 23.89], [3.98, 3.96, 24.91], [3.98, 7.46, 24.91], [1.31, 3.8, 45.12], [5.41, 1.9, 44.06], [2.49, 3.8, 43.82], [2.87, 1.9, 43.96], [1.35, 3.8, 42.42], [4.13, 3.8, 42.45], [2.67, 1.9, 40.96], [5.31, 3.8, 41.01], [0.02, 1.89, 40.99], [4.09, 3.8, 39.56], [1.37, 3.8, 39.52], [5.4, 1.91, 38.09], [2.62, 3.83, 38.09], [2.73, 1.9, 38.09], [1.37, 3.8, 36.66], [4.09, 3.8, 36.62], [2.68, 1.91, 35.19], [5.34, 3.83, 35.19], [0.01, 1.9, 35.19], [4.09, 3.8, 33.76], [1.37, 3.8, 33.72], [5.4, 1.91, 32.29], [2.62, 3.83, 32.29], [2.73, 1.9, 32.29], [1.36, 3.81, 30.87], [4.09, 3.82, 30.81], [2.68, 1.9, 29.41], [5.35, 3.8, 29.4], [0.01, 1.9, 29.43], [4.09, 3.77, 27.96], [1.38, 3.76, 27.93], [5.4, 1.9, 26.53], [2.62, 3.82, 26.49], [2.76, 1.9, 26.31], [1.33, 3.91, 25.15], [1.31, 7.61, 45.12], [5.41, 5.71, 44.06], [2.49, 7.61, 43.82], [2.87, 5.71, 43.96], [1.35, 7.61, 42.42], [4.13, 7.61, 42.45], [2.67, 5.71, 40.96], [5.31, 7.61, 41.01], [0.02, 5.7, 40.99], [4.09, 7.61, 39.56], [1.37, 7.61, 39.52], [5.4, 5.72, 38.09], [2.62, 0.02, 38.09], [2.73, 5.71, 38.09], [1.37, 7.61, 36.66], [4.09, 7.61, 36.62], [2.68, 5.72, 35.19], [5.34, 0.02, 35.19], [0.01, 5.71, 35.19], [4.09, 7.61, 33.76], [1.37, 7.61, 33.72], [5.4, 5.72, 32.29], [2.62, 0.02, 32.29], [2.73, 5.71, 32.29], [1.36, 7.61, 30.87], [4.09, 7.61, 30.81], [2.68, 5.71, 29.39], [5.35, 0.01, 29.4], [0.02, 5.71, 29.36], [4.09, 0.03, 27.96], [1.38, 0.04, 27.93], [5.37, 5.71, 26.54], [2.62, 7.6, 26.49], [2.73, 5.71, 26.58], [1.33, 7.52, 25.15]], "relaxed_positions_A": [[1.77, 3.75, 6.72], [1.77, 0.07, 6.72], [5.26, 5.72, 7.19], [2.92, 1.91, 7.63], [0.28, 7.57, 7.64], [0.28, 3.86, 7.65], [2.89, 5.72, 7.42], [5.28, 1.91, 7.66], [3.81, 4.02, 8.73], [3.81, 7.42, 8.73], [1.05, 4.06, 9.27], [1.05, 7.37, 9.27], [2.57, 1.9, 9.9], [5.23, 5.72, 10.3], [2.79, 0.01, 10.28], [2.79, 3.81, 10.28], [0.24, 1.91, 10.35], [2.84, 5.72, 10.69], [4.3, 3.5, 11.43], [4.3, 0.31, 11.43], [1.58, 3.51, 11.87], [1.58, 0.3, 11.87], [0.1, 5.72, 12.58], [2.95, 1.9, 12.94], [0.0, 0.0, 12.99], [0.0, 3.81, 12.99], [2.5, 5.72, 13.03], [5.34, 1.9, 13.4], [3.86, 4.11, 14.11], [3.86, 7.32, 14.11], [1.14, 4.11, 14.55], [1.14, 7.32, 14.55], [2.62, 1.9, 15.26], [5.22, 5.72, 15.62], [2.72, 0.0, 15.67], [2.72, 3.81, 15.67], [0.22, 1.9, 15.71], [2.82, 5.72, 16.08], [4.3, 3.51, 16.79], [4.3, 0.3, 16.79], [1.58, 3.51, 17.23], [1.58, 0.3, 17.23], [0.1, 5.72, 17.94], [2.95, 1.9, 18.31], [0.0, 0.0, 18.35], [0.0, 3.81, 18.35], [2.5, 5.72, 18.39], [5.34, 1.9, 18.76], [3.87, 4.12, 19.46], [3.87, 7.31, 19.46], [1.15, 4.12, 19.91], [1.15, 7.31, 19.91], [2.66, 1.9, 20.62], [5.21, 5.72, 20.99], [2.71, 7.61, 21.02], [2.71, 3.82, 21.02], [0.22, 1.91, 21.09], [2.81, 5.71, 21.45], [4.34, 3.6, 22.12], [4.35, 0.21, 22.12], [1.62, 3.5, 22.56], [1.62, 0.31, 22.56], [0.14, 5.71, 23.39], [2.79, 1.91, 23.85], [5.42, 0.02, 23.65], [5.43, 3.79, 23.65], [2.58, 5.72, 23.81], [5.36, 1.9, 23.9], [3.98, 3.96, 24.94], [3.98, 7.47, 24.94], [1.32, 3.8, 45.13], [5.42, 1.9, 44.07], [2.5, 3.8, 43.84], [2.88, 1.9, 43.98], [1.36, 3.8, 42.44], [4.14, 3.8, 42.46], [2.68, 1.9, 40.97], [5.32, 3.8, 41.02], [0.03, 1.89, 41.01], [4.1, 3.8, 39.57], [1.38, 3.8, 39.53], [5.41, 1.91, 38.1], [2.63, 3.83, 38.1], [2.74, 1.9, 38.1], [1.38, 3.8, 36.67], [4.1, 3.8, 36.64], [2.69, 1.91, 35.2], [5.35, 3.83, 35.2], [0.02, 1.9, 35.2], [4.1, 3.8, 33.77], [1.38, 3.8, 33.74], [5.41, 1.91, 32.3], [2.63, 3.83, 32.3], [2.74, 1.9, 32.3], [1.37, 3.81, 30.88], [4.09, 3.82, 30.83], [2.69, 1.91, 29.42], [5.36, 3.8, 29.41], [0.01, 1.9, 29.44], [4.09, 3.77, 27.97], [1.38, 3.76, 27.95], [5.41, 1.9, 26.54], [2.64, 3.82, 26.49], [2.75, 1.9, 26.33], [1.33, 3.91, 25.16], [1.32, 7.61, 45.13], [5.42, 5.71, 44.07], [2.5, 7.61, 43.84], [2.88, 5.71, 43.98], [1.36, 7.61, 42.44], [4.14, 7.61, 42.46], [2.68, 5.71, 40.97], [5.32, 7.61, 41.02], [0.03, 5.7, 41.01], [4.1, 7.61, 39.57], [1.38, 7.61, 39.53], [5.41, 5.72, 38.1], [2.63, 0.02, 38.1], [2.74, 5.71, 38.1], [1.38, 7.61, 36.67], [4.1, 7.61, 36.64], [2.69, 5.72, 35.2], [5.35, 0.02, 35.2], [0.02, 5.71, 35.2], [4.1, 7.61, 33.77], [1.38, 7.61, 33.74], [5.41, 5.72, 32.3], [2.63, 0.02, 32.3], [2.74, 5.71, 32.3], [1.37, 7.61, 30.88], [4.09, 7.61, 30.83], [2.69, 5.72, 29.41], [5.36, 0.01, 29.41], [0.01, 5.71, 29.38], [4.09, 0.04, 27.97], [1.38, 0.04, 27.95], [5.38, 5.71, 26.55], [2.64, 7.6, 26.49], [2.72, 5.71, 26.6], [1.33, 7.52, 25.16]], "largest_force_eV_per_A": 0.049}, "notes_on_the_results": {"warnings": ["The slab of BaTiO₃ carries a field, by which its levels are put 0.14 eV lower at the interface than in its middle. The values are less sure for that.", "In the slab of BaTiO₃, the elements' potentials have shifted from the bulk's by amounts that differ by 0.35 eV, and their mean places its edges."]}, "run_times": ["structure search with the learned potential PET-MAD and D3 (140 atoms): 315 s on 16 vCPUs (AMD EPYC).", "r²SCAN+rVV10 potentials and edges of a bulk crystal in our DFT code, 2 runs (5 to 20 atoms): 10 to 17 s each on 16 vCPUs (AMD EPYC, Intel Xeon).", "HSE06 band edges of a bulk crystal in our DFT code (20 atoms): 12 s on 60 vCPUs (AMD EPYC).", "HSE06 band edges of a bulk crystal in our DFT code (5 atoms): 19 s on 16 vCPUs (Intel Xeon).", "r²SCAN+rVV10 relaxation of a slab in our DFT code, 3 runs (70 to 140 atoms): 43 to 395 s each on 16 vCPUs (AMD EPYC).", "r²SCAN+rVV10 single point of a slab in our DFT code, 3 runs (70 to 140 atoms): 41 to 117 s each on 16 vCPUs (AMD EPYC)."]}